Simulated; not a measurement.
{"series": "Reactions of MoOCl4 in the gas: abstraction at Mo–Cl", "what_changes": "the other molecule", "about": "These values are gathered from the members' own records, and the series may have further members that aren't given here. A pair of members is compared in the methods that have both. The methods disagree on it if two put it in opposite orders, each by more than any stated margin, and it's otherwise too close to tell if one is within that margin. Signs are counted likewise. A percentage is null where the mean size is within the margin. Agreement between methods doesn't show that they're right.", "quantities": [{"quantity": "the reaction's enthalpy at 298 K, in kJ/mol", "methods_and_checks": ["Single points in def2-TZVPD in PySCF, on ωB97X-D3(BJ) structures (or in a few cases ωB97X-V's) that the learned potential OrbMol-v2 proposed, with harmonic thermal terms. Each is one reaction of free molecules in the gas, which was listed by rule, and the pair may react faster in another way. Against measurements on small molecules, ωB97M-V missed three of our five marks. Its reaction enthalpies are off by 7 kJ/mol on average (8%) in 27 cases with no transition metal, which passed, and by 20 (24%) in 14 with one, which missed. Its 16 rates of abstraction are off threefold on average, which passed. Its 12 other rates are off twentyfold, and their changes between like cases by 106%, which missed. The worst are its only two of transition metals: Ti(NMe2)4 with NH3 is ten million times too slow, for no known reason, and Fe(CO)4 with H2, which changes spin, 20,000 times too fast. Its 20 activation energies are off by 7 kJ/mol (42%), which missed. In that order CCSD(T), which lacks that Ti case, is off by 6%, 16%, elevenfold, eightfold and 21%. Four more cases have no calculated rate. Nearly all the rates are of silanes and germanes, and none is of Mo, W, Ru, Rh or Ir, nor of an exchange between centres, a silylation, an addition to an oxo or a transfer of O."], "members": [{"member": "MoOCl4 + CH3 → MoOCl3 + CH3Cl", "note": "Its own record has doubts.", "ωB97M-V": -176.2, "PW6B95-D3(BJ)": -155.2, "PBE0-D3(BJ)": -149.3, "r²SCAN-D4": -103.5}, {"member": "MoOCl4 + GeH3 → MoOCl3 + GeH3Cl", "ωB97M-V": -229.3, "PW6B95-D3(BJ)": -209.5, "PBE0-D3(BJ)": -203.6, "r²SCAN-D4": -169.5}, {"member": "MoOCl4 + H → MoOCl3 + HCl", "ωB97M-V": -252.5, "PW6B95-D3(BJ)": -229.1, "PBE0-D3(BJ)": -221.4, "r²SCAN-D4": -194.6}, {"member": "MoOCl4 + SiCl3 → MoOCl3 + SiCl4", "ωB97M-V": -285.5, "PW6B95-D3(BJ)": -250.5, "PBE0-D3(BJ)": -244.9, "r²SCAN-D4": -211.7}, {"member": "MoOCl4 + SiH3 → MoOCl3 + SiH3Cl", "note": "Its own record has doubts.", "ωB97M-V": -282.9, "PW6B95-D3(BJ)": -255.0, "PBE0-D3(BJ)": -245.5, "r²SCAN-D4": -211.9}], "agreement": {"margin": 4.0, "all methods": {"on_each_member's_sign": {"agree": 5, "disagree": 0}, "on_each_pair's_order": {"agree": 9, "disagree": 0, "too_close_to_tell": 1}}, "PW6B95-D3(BJ) against ωB97M-V": {"on_each_member's_sign": {"agree": 5, "disagree": 0}, "on_each_pair's_order": {"agree": 9, "disagree": 0, "too_close_to_tell": 1}, "mean_difference": 25.4, "mean_absolute_difference_as_percent_of_the_mean_size": 10.4, "mean_absolute_difference_in_changes_between_members_as_percent_of_their_mean_size": 13.7}, "PBE0-D3(BJ) against ωB97M-V": {"on_each_member's_sign": {"agree": 5, "disagree": 0}, "on_each_pair's_order": {"agree": 9, "disagree": 0, "too_close_to_tell": 1}, "mean_difference": 32.3, "mean_absolute_difference_as_percent_of_the_mean_size": 13.2, "mean_absolute_difference_in_changes_between_members_as_percent_of_their_mean_size": 14.8}, "r²SCAN-D4 against ωB97M-V": {"on_each_member's_sign": {"agree": 5, "disagree": 0}, "on_each_pair's_order": {"agree": 9, "disagree": 0, "too_close_to_tell": 1}, "mean_difference": 67.0, "mean_absolute_difference_as_percent_of_the_mean_size": 27.3, "mean_absolute_difference_in_changes_between_members_as_percent_of_their_mean_size": 16.4}}}, {"quantity": "the enthalpy of the fastest path's highest saddle over the free reactants at 298 K, in kJ/mol", "methods_and_checks": ["Single points in def2-TZVPD in PySCF, on ωB97X-D3(BJ) structures (or in a few cases ωB97X-V's) that the learned potential OrbMol-v2 proposed, with harmonic thermal terms. Each is one reaction of free molecules in the gas, which was listed by rule, and the pair may react faster in another way. Against measurements on small molecules, ωB97M-V missed three of our five marks. Its reaction enthalpies are off by 7 kJ/mol on average (8%) in 27 cases with no transition metal, which passed, and by 20 (24%) in 14 with one, which missed. Its 16 rates of abstraction are off threefold on average, which passed. Its 12 other rates are off twentyfold, and their changes between like cases by 106%, which missed. The worst are its only two of transition metals: Ti(NMe2)4 with NH3 is ten million times too slow, for no known reason, and Fe(CO)4 with H2, which changes spin, 20,000 times too fast. Its 20 activation energies are off by 7 kJ/mol (42%), which missed. In that order CCSD(T), which lacks that Ti case, is off by 6%, 16%, elevenfold, eightfold and 21%. Four more cases have no calculated rate. Nearly all the rates are of silanes and germanes, and none is of Mo, W, Ru, Rh or Ir, nor of an exchange between centres, a silylation, an addition to an oxo or a transfer of O."], "members": [{"member": "MoOCl4 + CH3 → MoOCl3 + CH3Cl", "note": "Its own record has doubts.", "ωB97M-V": -3.4, "PW6B95-D3(BJ)": -16.5, "PBE0-D3(BJ)": -15.0, "r²SCAN-D4": -18.9}, {"member": "MoOCl4 + H → MoOCl3 + HCl", "ωB97M-V": 3.8, "PW6B95-D3(BJ)": -6.2, "PBE0-D3(BJ)": -8.0, "r²SCAN-D4": -16.6}], "agreement": {"margin": 4.0, "all methods": {"on_each_member's_sign": {"agree": 0, "disagree": 0, "too_close_to_tell": 2}, "on_each_pair's_order": {"agree": 0, "disagree": 0, "too_close_to_tell": 1}}, "PW6B95-D3(BJ) against ωB97M-V": {"on_each_member's_sign": {"agree": 0, "disagree": 0, "too_close_to_tell": 2}, "on_each_pair's_order": {"agree": 1, "disagree": 0}, "mean_difference": -11.6, "mean_absolute_difference_as_percent_of_the_mean_size": null, "mean_absolute_difference_in_changes_between_members_as_percent_of_their_mean_size": 43.1}, "PBE0-D3(BJ) against ωB97M-V": {"on_each_member's_sign": {"agree": 0, "disagree": 0, "too_close_to_tell": 2}, "on_each_pair's_order": {"agree": 1, "disagree": 0}, "mean_difference": -11.7, "mean_absolute_difference_as_percent_of_the_mean_size": null, "mean_absolute_difference_in_changes_between_members_as_percent_of_their_mean_size": 2.8}, "r²SCAN-D4 against ωB97M-V": {"on_each_member's_sign": {"agree": 0, "disagree": 0, "too_close_to_tell": 2}, "on_each_pair's_order": {"agree": 0, "disagree": 0, "too_close_to_tell": 1}, "mean_difference": -17.9, "mean_absolute_difference_as_percent_of_the_mean_size": null, "mean_absolute_difference_in_changes_between_members_as_percent_of_their_mean_size": 68.1}}}]}